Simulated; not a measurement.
{"material": "P4/nmm Ba₂OTe(001) on I-42m Cu₂ZnGeS₄(001)", "family": "junctions of semiconductors and insulators", "design": {"substrate": "Cu2ZnGeS4", "film": "Ba2OTe", "fit": 1}, "method": "One abrupt interface between two stoichiometric slabs in vacuum, at 0 K, with the film strained to the substrate. Indices are on the axes of each space group's standard setting. Each crystal was relaxed beforehand in r²SCAN+rVV10 in VASP. The learned potential PET-MAD ranked its faces and endings, and with D3 chose the arrangement, and but for magnetic metals and some other magnets set the film's thinning and inner displacements and each slab's far face, which DFT holds as they are. r²SCAN+rVV10 in our DFT code (PAW, 480 eV, dipole correction) relaxed up to 6 Å on each side of the interface, and the same atoms of each slab alone, for up to three pairs of endings. The values are those of the pair with the highest work of separation less the cost of its two cuts, which is the potential's less what the bare slabs gain in DFT. Band edges are those of the unstrained bulk crystals in HSE06, plus any spin–orbit shift from r²SCAN in VASP, lined up by the atoms' potentials in each slab's middle, and followed to the interface along any field there.", "check_against_measurements": {"summary": "The valence offsets were compared with published measurements on 103 pairs, whatever face was measured, and the conduction offsets on 40, many of them derived from measured gaps. They were 0.91 and 0.93 eV off (root mean square). Half of the valence offsets were within 0.38 eV, but 19 missed by over 1 eV, and the worst by 3.9 eV. Sorted afterwards, those with a face that is said to be made neutral by a partly filled plane, or with a warning of a field, did no better than predicting no change, and those with a gap of over 6 eV were about 1.2 eV off. The work and the dipole are unchecked. About a fifth of the library was added after this comparison: most of its magnets, ordered alloys and semimetals, every crystal of over 24 atoms, and those with Pr, Nd or a noble gas.", "properties": {"valence offset": {"bar": "missed, with a mean error in a change of 0.92 eV, against a bar of 0.35 and 1.76 for predicting no change", "least_change_taken_as_resolved": "0.95 eV"}, "conduction offset": {"bar": "missed, with a mean error in a change of 0.70 eV, against a bar of 0.35 and 1.42 for predicting no change", "least_change_taken_as_resolved": "0.95 eV"}}}, "warnings": ["Nothing tests how far the two crystals would react in time, or whether this interface could be grown. Other faces, endings or oxygen contents can give very different values."], "caution": "Some of these results are doubtful; see the notes after them.", "substrate": {"formula": "Cu2ZnGeS4", "space_group": "I-42m", "lattice_lengths_A": [5.262, 5.262, 10.58], "face": "(001)", "cells_in_the_ending": 1, "outer_planes_before_relaxing": "Cu, S₂ at 1.3 Å, ZnGe at 2.6 Å (the cut goes through a plane of Cu₂, and leaves it partly filled, with Cu)", "on_the_relaxed_bare_face": "each element's outermost atom lies at a depth of 0.0 Å for Cu, 0.3 Å for S, 1.6 Å for Zn and 1.7 Å for Ge", "hse06_gap_eV": 1.66, "r2scan_rvv10_gap_without_spin_orbit_coupling_eV": 0.8, "spin_orbit_coupling_included": true, "bare_ionisation_energy_eV": 5.42, "bare_electron_affinity_eV": 3.75}, "film": {"formula": "Ba2OTe", "space_group": "P4/nmm", "lattice_lengths_A": [5.042, 5.042, 9.982], "face": "(001)", "cells_in_the_ending": 1, "outer_planes_before_relaxing": "Ba, Te at 0.4 Å, O at 2.4 Å", "on_the_relaxed_bare_face": "each element's outermost atom lies at a depth of 0.0 Å for Ba, 0.3 Å for Te and 2.3 Å for O", "note": "The lattice lengths are the unstrained crystal's, and the bare levels the strained film's.", "hse06_gap_eV": 2.42, "r2scan_rvv10_gap_without_spin_orbit_coupling_eV": 2.1, "spin_orbit_coupling_included": true, "bare_ionisation_energy_eV": 4.54, "bare_electron_affinity_eV": 2.12}, "fit": "1 cell of Ba₂OTe(001) on 1 of Cu₂ZnGeS₄(001), with [010] along [100], in 27.7 Å² and 56 atoms; the film is strained by +4.4% and +4.4% in the plane and −1.5% along its normal", "values": {"valence_offset_eV": -0.4, "conduction_offset_eV": 0.36, "work_of_separation_J_per_m2": 0.9, "shortest_distance_across_A": 2.49, "interface_dipole_eV": -1.27, "alignment": "straddling (type I), with the lower conduction edge in Cu₂ZnGeS₄ and the higher valence edge in Cu₂ZnGeS₄"}, "standard_errors": {}, "definitions": {"valence_offset_eV": "The film's valence edge less the substrate's.", "conduction_offset_eV": "The film's conduction edge less the substrate's.", "work_of_separation_J_per_m2": "The energy to part the interface into two relaxed slabs, with the film still strained.", "shortest_distance_across_A": "The shortest distance between an atom of the substrate and one of the film.", "interface_dipole_eV": "How far joining raises the film's levels against the substrate's, from where a common vacuum level puts them."}, "search": ["the learned potential PET-MAD, with D3's dispersion, relaxed 32 placings, and has a work of separation of 0.93 J/m² for this one", "Cu₂ZnGeS₄ ends, before relaxing and in one cell of its face, in Cu, S₂ at 1.3 Å, ZnGe at 2.6 Å (the cut goes through a plane of Cu₂, and leaves it partly filled, with Cu)", "Ba₂OTe ends, before relaxing and in one cell of its face, in Ba, Te at 0.4 Å, O at 2.4 Å"], "other_endings": [], "bonding": "shortest distance across 2.49 Å (Te–Cu, the film's atom first); contacts within 1.17 times their covalent radii and 0.7 Å of both atoms' shortest: Te–Cu 3.6 per nm² at 2.49 Å, Ba–S 7.2 per nm² at 3.37–3.50 Å", "structure": {"cell_A": [[5.262, 0.0, 0.0], [0.0, 5.262, 0.0], [0.0, 0.0, 57.6]], "symbols": "Cu S S Zn Ge S S Cu Cu S S Zn Ge S S Cu Cu S S Zn Ge S S Cu Cu S S Zn Ge S S Cu Cu S S Zn Ge S S Cu Ba Te O Ba Ba O Te Ba Ba Te O Ba Ba O Te Ba", "substrate_atoms": 40, "positions_from_the_learned_potential_A": [[2.62, 0.0, 7.23], [1.22, 1.54, 7.49], [4.03, 3.74, 7.48], [5.26, 0.0, 8.82], [2.63, 2.63, 8.86], [1.36, 3.93, 10.22], [3.9, 1.35, 10.22], [0.0, 2.63, 11.49], [2.63, 0.0, 11.52], [3.99, 3.99, 12.81], [1.28, 1.28, 12.81], [2.63, 2.63, 14.16], [0.0, 0.0, 14.16], [3.99, 1.28, 15.5], [1.28, 3.99, 15.5], [2.63, 0.0, 16.8], [0.0, 2.63, 16.8], [1.36, 1.36, 18.1], [3.91, 3.91, 18.1], [0.0, 0.0, 19.45], [2.63, 2.63, 19.45], [1.36, 3.91, 20.79], [3.91, 1.36, 20.79], [0.0, 2.63, 22.09], [2.63, 0.0, 22.09], [3.99, 3.99, 23.39], [1.28, 1.28, 23.39], [2.63, 2.63, 24.74], [0.0, 0.0, 24.74], [3.99, 1.28, 26.08], [1.28, 3.99, 26.08], [2.64, 5.25, 27.37], [5.26, 2.63, 27.39], [1.36, 1.34, 28.68], [3.91, 3.92, 28.69], [0.03, 5.25, 30.04], [2.63, 2.62, 30.01], [1.32, 3.81, 31.4], [3.95, 1.4, 31.36], [2.33, 0.27, 32.36], [1.73, 0.72, 50.37], [4.36, 3.35, 50.05], [1.73, 0.72, 48.02], [4.34, 0.71, 47.16], [1.71, 3.35, 47.16], [4.36, 3.35, 46.33], [1.72, 0.72, 44.25], [4.35, 3.35, 43.91], [1.72, 0.72, 40.6], [4.36, 3.35, 40.26], [1.72, 0.72, 38.19], [4.36, 0.72, 37.35], [1.73, 3.35, 37.36], [4.37, 3.34, 36.47], [1.69, 0.75, 34.72], [4.4, 3.34, 34.04]], "relaxed_positions_A": [[2.62, 0.0, 7.23], [1.22, 1.54, 7.49], [4.03, 3.74, 7.48], [5.26, 0.0, 8.82], [2.63, 2.63, 8.86], [1.36, 3.93, 10.22], [3.9, 1.35, 10.22], [0.0, 2.63, 11.49], [2.63, 0.0, 11.52], [3.99, 3.99, 12.81], [1.28, 1.28, 12.81], [2.63, 2.63, 14.16], [0.0, 0.0, 14.16], [3.99, 1.28, 15.5], [1.28, 3.99, 15.5], [2.63, 0.0, 16.8], [0.0, 2.63, 16.8], [1.36, 1.36, 18.1], [3.91, 3.91, 18.1], [0.0, 0.0, 19.45], [2.63, 2.63, 19.45], [1.36, 3.91, 20.79], [3.91, 1.36, 20.79], [0.0, 2.63, 22.09], [2.63, 0.0, 22.09], [3.99, 3.99, 23.39], [1.28, 1.28, 23.39], [2.63, 2.63, 24.74], [0.0, 0.0, 24.74], [3.99, 1.28, 26.08], [1.28, 3.99, 26.08], [2.64, 5.25, 27.38], [5.26, 2.63, 27.39], [1.36, 1.34, 28.67], [3.91, 3.92, 28.68], [0.03, 5.24, 30.05], [2.64, 2.62, 30.01], [1.33, 3.81, 31.4], [3.97, 1.41, 31.35], [2.33, 0.28, 32.34], [1.71, 0.73, 50.42], [4.34, 3.36, 50.09], [1.72, 0.73, 48.06], [4.33, 0.72, 47.2], [1.69, 3.36, 47.21], [4.34, 3.36, 46.37], [1.71, 0.73, 44.3], [4.34, 3.36, 43.96], [1.71, 0.73, 40.65], [4.34, 3.36, 40.31], [1.71, 0.73, 38.23], [4.34, 0.73, 37.39], [1.72, 3.36, 37.39], [4.36, 3.33, 36.49], [1.66, 0.76, 34.7], [4.38, 3.34, 34.08]], "largest_force_eV_per_A": 0.036}, "notes_on_the_results": {"known_limit": "Our DFT code often warns that a k-mesh, which is shifted off Γ, lacks the crystal's symmetry. For 107 bulk crystals with that warning, the HSE06 gaps were within 0.1 eV of VASP's. Its effect on the slabs is untested. ", "warnings": ["Cu₂ZnGeS₄'s bare levels, and so the dipole, are those of its partly filled plane, and may be far from a real surface's. So may the line-up, where the crystals hardly bond."]}, "run_times": ["structure search with the learned potential PET-MAD and D3 (56 atoms): 152 s on 16 vCPUs (AMD EPYC).", "r²SCAN+rVV10 potentials and edges of a bulk crystal in our DFT code, 2 runs (8 atoms): 6 to 7 s each on 16 vCPUs (AMD EPYC).", "HSE06 band edges of a bulk crystal in our DFT code, 2 runs (8 atoms): 8 to 18 s each on 16 vCPUs (AMD EPYC).", "r²SCAN+rVV10 relaxation of a slab in our DFT code, 3 runs (16 to 56 atoms): 37 to 188 s each on 16 vCPUs (AMD EPYC, Intel Xeon).", "r²SCAN+rVV10 single point of a slab in our DFT code, 3 runs (16 to 56 atoms): 13 to 80 s each on 16 vCPUs (AMD EPYC, Intel Xeon)."]}